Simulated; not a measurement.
{"formula": "SrTi8S16", "space_group": "P-3m1", "property": "Bader charges", "method": {"name": "r²SCAN+rVV10, with Bader's analysis of the density", "program": "our DFT code", "known_error": "In our tests on over 100 crystals, our DFT code's and VASP's mean charges of an element differed by 0.01 e in the median, and by about 0.3 e at most, in perchlorates, where our DFT code's match a calculation with all the electrons."}, "notes": ["Sites are numbered by element in the order of the structure's list, and are given only where an element's atoms differ by 0.05 e or more.", "A Bader charge is not an oxidation state: in a salt it's usually smaller, and in an alloy it also counts how the atoms share the space.", "Our own script averages the atoms' charges, and gives any maximum of the density on a bond between two like atoms of a non-metal or metalloid to those atoms.", "Electrons between the atoms, as in an electride, count as an atom's unless the density has a maximum there."], "structure": {"cell": {"a": 6.826, "c": 12.973}, "sites": [["Sr", "1a", 0, 0, 0], ["Ti", "2c", 0, 0, 0.2838], ["Ti", "6i", 0.4981, 0.5019, 0.2802], ["S", "2d", "1/3", "2/3", 0.1681], ["S", "2d", "1/3", "2/3", 0.6144], ["S", "6i", 0.1671, 0.8329, 0.3884], ["S", "6i", 0.1673, 0.8327, 0.831]], "relaxed_in": "r²SCAN+rVV10", "starting_structure": "a guess, made by putting other elements into another crystal's structure, and relaxing or resizing it with learned potentials"}, "values": {"mean_charges_e": {"Sr": 1.59, "Ti": 1.83, "S": -1.01}, "charges_of_unlike_sites_e": {"S1": -1.01, "S2": -0.95, "S3": -0.95, "S4": -1.1}, "mean_basin_volumes_Å3": {"Sr": 20.6, "Ti": 8.8, "S": 26.5}}, "ground_state": {"method": "r²SCAN+rVV10", "program": "our DFT code", "energy_above_hull_meV_per_atom": 0, "magnetic_order": "none"}, "run_times": {"this_property": ["Our DFT code, r²SCAN+rVV10 single point with Bader charges (25 atoms, 243 k-points): 26 s on 16 vCPUs (AMD EPYC)."]}}